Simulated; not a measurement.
{"series": "Wet etching by HO₂⁻, as an oxidant, with 3 further water molecules: Ge(GeH₃)–H, with H or OH on the centre", "what_changes": "the number of OH groups on the centre", "about": "These values are gathered from the members' own records, and the series may have further members that aren't given here. A pair of members is compared in the methods that have both. The methods disagree on it if two put it in opposite orders, each by more than any stated margin, and it's otherwise too close to tell if one is within that margin. Signs are counted likewise. A percentage is null where the mean size is within the margin. Agreement between methods doesn't show that they're right.", "quantities": [{"quantity": "the free-energy barrier at 25 °C, in kJ/mol, as the largest rise from the separate reactants, their complex or an intermediate", "methods_and_checks": ["Each cluster is a free molecule, whose name gives the bond that breaks after a dash, or as atoms 1 and 2 of its SMILES, and one step's rate isn't a film's etch rate. The functionals' values are def2-TZVPD single points by PySCF 2.15.1, in SMD water unless another continuum is named, on B3LYP-D4's structures, which a learned potential proposed, and with B3LYP-D4's vibrations. Any CCSD(T) is Psi4 1.11's DLPNO, with MP2's correction to the basis limit and ωB97M-V's solvation. The separate reactants are the cluster alone, and the etchant with its waters, each at 1 mol/L but for water, which is pure. Every method's barrier is along the path whose top is the lowest found by ωB97M-V, though it may start from a minimum beside that path, and every method's highest free energy is on that same path, which needn't be the lowest by the other methods. These calculations missed their check against measurements. ωB97M-V's barriers are 13 kJ/mol (17%) off on average for molecules in water, and order 49 of 53 clearly different pairs rightly, but its differences are about as far off as the measured ones are large. Against films' etch rates it's 27 kJ/mol (30%) off for Si, Ge and their compounds, and 44 (54%) too low for metals' oxides. It orders only 24 of 35 clear pairs of films rightly, and wrongly makes nitride faster than silica in dilute HF, and Ge slower than Si in H₂O₂.", "In our oxidations by peroxides, ωB97M-V is on average 14 kJ/mol (about 12% of the barrier) above CCSD(T) at 100 highest saddles whose O–O is over 1.7 Å, by up to 49, but on average level with it at 292 shorter ones. So a barrier with a long O–O is probably too high, and its choice between two mechanisms with unlike O–O lengths is unreliable.", "The products' complex is the lowest oxidised form that was found, which may lie further steps beyond the last saddle."], "members": [{"member": "GeH₂(GeH₃)–H", "note": "Oxidation in one step.", "ωB97M-V": 153.3, "PBE0-D3(BJ)": 126.6, "r²SCAN-D4": 94.8, "LC-ωPBE-D3(BJ)": 178.6, "ωB97M-V in C-PCM": 165.3}, {"member": "GeH(GeH₃)(OH)–H", "note": "Oxidation in several steps.", "ωB97M-V": 125.5, "PBE0-D3(BJ)": 112.1, "r²SCAN-D4": 79.9, "LC-ωPBE-D3(BJ)": 152.1, "ωB97M-V in C-PCM": 121.9}, {"member": "Ge(GeH₃)(OH)₂–H", "note": "Oxidation in several steps.", "ωB97M-V": 119.8, "PBE0-D3(BJ)": 104.2, "r²SCAN-D4": 70.5, "LC-ωPBE-D3(BJ)": 147.1, "ωB97M-V in C-PCM": 107.4}], "agreement": {"margin": 4.0, "all methods": {"on_each_member's_sign": {"agree": 3, "disagree": 0}, "on_each_pair's_order": {"agree": 3, "disagree": 0}}, "PBE0-D3(BJ) against ωB97M-V": {"on_each_member's_sign": {"agree": 3, "disagree": 0}, "on_each_pair's_order": {"agree": 3, "disagree": 0}, "mean_difference": -18.6, "mean_absolute_difference_as_percent_of_the_mean_size": 14.0, "mean_absolute_difference_in_changes_between_members_as_percent_of_their_mean_size": 39.7}, "r²SCAN-D4 against ωB97M-V": {"on_each_member's_sign": {"agree": 3, "disagree": 0}, "on_each_pair's_order": {"agree": 3, "disagree": 0}, "mean_difference": -51.1, "mean_absolute_difference_as_percent_of_the_mean_size": 38.5, "mean_absolute_difference_in_changes_between_members_as_percent_of_their_mean_size": 38.5}, "LC-ωPBE-D3(BJ) against ωB97M-V": {"on_each_member's_sign": {"agree": 3, "disagree": 0}, "on_each_pair's_order": {"agree": 3, "disagree": 0}, "mean_difference": 26.4, "mean_absolute_difference_as_percent_of_the_mean_size": 19.9, "mean_absolute_difference_in_changes_between_members_as_percent_of_their_mean_size": 6.0}, "ωB97M-V in C-PCM against ωB97M-V": {"on_each_member's_sign": {"agree": 3, "disagree": 0}, "on_each_pair's_order": {"agree": 3, "disagree": 0}, "mean_difference": -1.33, "mean_absolute_difference_as_percent_of_the_mean_size": 7.0, "mean_absolute_difference_in_changes_between_members_as_percent_of_their_mean_size": 72.8}}}, {"quantity": "the path's highest free energy above the separate reactants at 25 °C, in kJ/mol", "methods_and_checks": ["Each cluster is a free molecule, whose name gives the bond that breaks after a dash, or as atoms 1 and 2 of its SMILES, and one step's rate isn't a film's etch rate. The functionals' values are def2-TZVPD single points by PySCF 2.15.1, in SMD water unless another continuum is named, on B3LYP-D4's structures, which a learned potential proposed, and with B3LYP-D4's vibrations. Any CCSD(T) is Psi4 1.11's DLPNO, with MP2's correction to the basis limit and ωB97M-V's solvation. The separate reactants are the cluster alone, and the etchant with its waters, each at 1 mol/L but for water, which is pure. Every method's barrier is along the path whose top is the lowest found by ωB97M-V, though it may start from a minimum beside that path, and every method's highest free energy is on that same path, which needn't be the lowest by the other methods. These calculations missed their check against measurements. ωB97M-V's barriers are 13 kJ/mol (17%) off on average for molecules in water, and order 49 of 53 clearly different pairs rightly, but its differences are about as far off as the measured ones are large. Against films' etch rates it's 27 kJ/mol (30%) off for Si, Ge and their compounds, and 44 (54%) too low for metals' oxides. It orders only 24 of 35 clear pairs of films rightly, and wrongly makes nitride faster than silica in dilute HF, and Ge slower than Si in H₂O₂.", "In our oxidations by peroxides, ωB97M-V is on average 14 kJ/mol (about 12% of the barrier) above CCSD(T) at 100 highest saddles whose O–O is over 1.7 Å, by up to 49, but on average level with it at 292 shorter ones. So a barrier with a long O–O is probably too high, and its choice between two mechanisms with unlike O–O lengths is unreliable.", "The products' complex is the lowest oxidised form that was found, which may lie further steps beyond the last saddle."], "members": [{"member": "GeH₂(GeH₃)–H", "ωB97M-V": 153.3, "PBE0-D3(BJ)": 126.6, "r²SCAN-D4": 94.8, "LC-ωPBE-D3(BJ)": 178.6, "ωB97M-V in C-PCM": 165.3}, {"member": "GeH(GeH₃)(OH)–H", "ωB97M-V": 125.5, "PBE0-D3(BJ)": 112.1, "r²SCAN-D4": 79.9, "LC-ωPBE-D3(BJ)": 152.1, "ωB97M-V in C-PCM": 121.9}, {"member": "Ge(GeH₃)(OH)₂–H", "ωB97M-V": 119.8, "PBE0-D3(BJ)": 104.2, "r²SCAN-D4": 70.5, "LC-ωPBE-D3(BJ)": 147.1, "ωB97M-V in C-PCM": 107.4}], "agreement": {"margin": 4.0, "all methods": {"on_each_member's_sign": {"agree": 3, "disagree": 0}, "on_each_pair's_order": {"agree": 3, "disagree": 0}}, "PBE0-D3(BJ) against ωB97M-V": {"on_each_member's_sign": {"agree": 3, "disagree": 0}, "on_each_pair's_order": {"agree": 3, "disagree": 0}, "mean_difference": -18.6, "mean_absolute_difference_as_percent_of_the_mean_size": 14.0, "mean_absolute_difference_in_changes_between_members_as_percent_of_their_mean_size": 39.7}, "r²SCAN-D4 against ωB97M-V": {"on_each_member's_sign": {"agree": 3, "disagree": 0}, "on_each_pair's_order": {"agree": 3, "disagree": 0}, "mean_difference": -51.1, "mean_absolute_difference_as_percent_of_the_mean_size": 38.5, "mean_absolute_difference_in_changes_between_members_as_percent_of_their_mean_size": 38.5}, "LC-ωPBE-D3(BJ) against ωB97M-V": {"on_each_member's_sign": {"agree": 3, "disagree": 0}, "on_each_pair's_order": {"agree": 3, "disagree": 0}, "mean_difference": 26.4, "mean_absolute_difference_as_percent_of_the_mean_size": 19.9, "mean_absolute_difference_in_changes_between_members_as_percent_of_their_mean_size": 6.0}, "ωB97M-V in C-PCM against ωB97M-V": {"on_each_member's_sign": {"agree": 3, "disagree": 0}, "on_each_pair's_order": {"agree": 3, "disagree": 0}, "mean_difference": -1.33, "mean_absolute_difference_as_percent_of_the_mean_size": 7.0, "mean_absolute_difference_in_changes_between_members_as_percent_of_their_mean_size": 72.8}}}]}